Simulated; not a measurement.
{"series": "Ordered monolayers: R = 12,12,12-trifluorododecyl; bare Co(0001); 3.17 molecules per nm²", "what_changes": "the head", "about": "These values are gathered from the members' own records, and the series may have further members that aren't given here. A pair of members is compared in the methods that have both. The methods disagree on it if two put it in opposite orders, each by more than any stated margin, and it's otherwise too close to tell if one is within that margin. Signs are counted likewise. A percentage is null where the mean size is within the margin. Agreement between methods doesn't show that they're right.", "quantities": [{"quantity": "the energy of the equation, per molecule, in eV", "methods_and_checks": ["Plane-wave PAW DFT in VASP 6.6.1, at 0 K with no vibrations. rev-vdW-DF2 relaxed the structures, and r²SCAN+rVV10, optB88-vdW and BEEF-vdW are single points on those. These calculations missed our marks against measured monolayers, as their changes of work function are off by 69 to 87%, mostly too negative, and their energies are unchecked. A second, harder search of 55 random layers found a packing over 0.1 eV lower for 3 of them, by up to 0.3 eV (16%). It moved their changes of work function, which depend strongly on the packing, by about 0.14 eV (12%) on average, and by up to 1.6 eV."], "members": [{"member": "R–COOH → RCOO* + ½ H₂", "rev-vdW-DF2": -1.94, "r²SCAN+rVV10": -2.0, "optB88-vdW": -2.45, "BEEF-vdW": -1.52}, {"member": "R–PO(OH)₂ → RPO₃H* + ½ H₂", "rev-vdW-DF2": -2.54, "r²SCAN+rVV10": -2.8, "optB88-vdW": -3.09, "BEEF-vdW": -1.68}, {"member": "R–SH → RS* + ½ H₂", "rev-vdW-DF2": -2.75, "r²SCAN+rVV10": -2.82, "optB88-vdW": -3.1, "BEEF-vdW": -2.0}], "agreement": {"margin": 0.1, "all methods": {"on_each_member's_sign": {"agree": 3, "disagree": 0}, "on_each_pair's_order": {"agree": 2, "disagree": 0, "too_close_to_tell": 1}}, "r²SCAN+rVV10 against rev-vdW-DF2": {"on_each_member's_sign": {"agree": 3, "disagree": 0}, "on_each_pair's_order": {"agree": 2, "disagree": 0, "too_close_to_tell": 1}, "mean_difference": -0.13, "mean_absolute_difference_as_percent_of_the_mean_size": 5.4, "mean_absolute_difference_in_changes_between_members_as_percent_of_their_mean_size": 24.7}, "optB88-vdW against rev-vdW-DF2": {"on_each_member's_sign": {"agree": 3, "disagree": 0}, "on_each_pair's_order": {"agree": 2, "disagree": 0, "too_close_to_tell": 1}, "mean_difference": -0.47, "mean_absolute_difference_as_percent_of_the_mean_size": 19.5, "mean_absolute_difference_in_changes_between_members_as_percent_of_their_mean_size": 24.7}, "BEEF-vdW against rev-vdW-DF2": {"on_each_member's_sign": {"agree": 3, "disagree": 0}, "on_each_pair's_order": {"agree": 3, "disagree": 0}, "mean_difference": 0.677, "mean_absolute_difference_as_percent_of_the_mean_size": 28.1, "mean_absolute_difference_in_changes_between_members_as_percent_of_their_mean_size": 54.3}}}, {"quantity": "the change of work function, in eV", "methods_and_checks": ["Plane-wave PAW DFT in VASP 6.6.1, at 0 K with no vibrations. rev-vdW-DF2 relaxed the structures, and r²SCAN+rVV10, optB88-vdW and BEEF-vdW are single points on those. These calculations missed our marks against measured monolayers, as their changes of work function are off by 69 to 87%, mostly too negative, and their energies are unchecked. A second, harder search of 55 random layers found a packing over 0.1 eV lower for 3 of them, by up to 0.3 eV (16%). It moved their changes of work function, which depend strongly on the packing, by about 0.14 eV (12%) on average, and by up to 1.6 eV."], "members": [{"member": "R–COOH → RCOO* + ½ H₂", "rev-vdW-DF2": -0.61, "r²SCAN+rVV10": -0.65, "optB88-vdW": -0.56, "BEEF-vdW": -0.44}, {"member": "R–PO(OH)₂ → RPO₃H* + ½ H₂", "rev-vdW-DF2": -0.24, "r²SCAN+rVV10": -0.32, "optB88-vdW": -0.2, "BEEF-vdW": -0.1}, {"member": "R–SH → RS* + ½ H₂", "rev-vdW-DF2": -0.97, "r²SCAN+rVV10": -1.01, "optB88-vdW": -0.93, "BEEF-vdW": -0.79}], "agreement": {"margin": 0.3, "all methods": {"on_each_member's_sign": {"agree": 2, "disagree": 0, "too_close_to_tell": 1}, "on_each_pair's_order": {"agree": 3, "disagree": 0}}, "r²SCAN+rVV10 against rev-vdW-DF2": {"on_each_member's_sign": {"agree": 2, "disagree": 0, "too_close_to_tell": 1}, "on_each_pair's_order": {"agree": 3, "disagree": 0}, "mean_difference": -0.0533, "mean_absolute_difference_as_percent_of_the_mean_size": 8.8, "mean_absolute_difference_in_changes_between_members_as_percent_of_their_mean_size": 5.5}, "optB88-vdW against rev-vdW-DF2": {"on_each_member's_sign": {"agree": 2, "disagree": 0, "too_close_to_tell": 1}, "on_each_pair's_order": {"agree": 3, "disagree": 0}, "mean_difference": 0.0433, "mean_absolute_difference_as_percent_of_the_mean_size": 7.1, "mean_absolute_difference_in_changes_between_members_as_percent_of_their_mean_size": 1.4}, "BEEF-vdW against rev-vdW-DF2": {"on_each_member's_sign": {"agree": 2, "disagree": 0, "too_close_to_tell": 1}, "on_each_pair's_order": {"agree": 3, "disagree": 0}, "mean_difference": 0.163, "mean_absolute_difference_as_percent_of_the_mean_size": 26.9, "mean_absolute_difference_in_changes_between_members_as_percent_of_their_mean_size": 5.5}}}]}